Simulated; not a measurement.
{"series": "Pairs of Sn on a site of Hf with a defect between the sites in monoclinic HfO2, at the charge +1", "what_changes": "the partner", "about": "These values are gathered from the members' own records, and the series may have further members that aren't given here. A pair of members is compared in the methods that have both. The methods disagree on it if two put it in opposite orders, each by more than any stated margin, and it's otherwise too close to tell if one is within that margin. Signs are counted likewise. A percentage is null where the mean size is within the margin. Agreement between methods doesn't show that they're right.", "quantities": [{"quantity": "the relaxation volume with the Fermi level tied to the conduction band's edge, in Å³", "methods_and_checks": ["Plane-wave PAW DFT, from supercells' stresses, with each method on its own lattice. Against measurements, and as a share of their mean size, HSE06 missed the volumes of 12 dopants in Si, Ge, GaAs and diamond by 20% on average, the pressure shifts of 16 levels in Si, Ge, GaAs and InP by 19%, and the traceless dipoles of 6 defects in Si and diamond by 26%, with every clear sign right. Most of those levels' shifts are largely the band's own. No other host was checked, and so no oxide or nitride."], "members": [{"member": "an interstitial Cu", "HSE06": 7.2, "DD-r²SCAN": 7.6, "r²SCAN": 7.8}, {"member": "an interstitial Li", "HSE06": 3.7, "DD-r²SCAN": 4.3, "r²SCAN": 4.5}], "agreement": {"margin": 0.7, "all methods": {"on_each_member's_sign": {"agree": 2, "disagree": 0}, "on_each_pair's_order": {"agree": 1, "disagree": 0}}, "DD-r²SCAN against HSE06": {"on_each_member's_sign": {"agree": 2, "disagree": 0}, "on_each_pair's_order": {"agree": 1, "disagree": 0}, "mean_difference": 0.5, "mean_absolute_difference_as_percent_of_the_mean_size": 9.2, "mean_absolute_difference_in_changes_between_members_as_percent_of_their_mean_size": 5.7}, "r²SCAN against HSE06": {"on_each_member's_sign": {"agree": 2, "disagree": 0}, "on_each_pair's_order": {"agree": 1, "disagree": 0}, "mean_difference": 0.7, "mean_absolute_difference_as_percent_of_the_mean_size": 12.8, "mean_absolute_difference_in_changes_between_members_as_percent_of_their_mean_size": 5.7}}}]}